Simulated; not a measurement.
{"material": "P3₂21 SiO₂(01-11) on Ia-3 Sc₂O₃(100)", "family": "junctions of semiconductors and insulators", "design": {"substrate": "Sc2O3", "film": "SiO2", "fit": 1}, "method": "One abrupt interface between two stoichiometric slabs in vacuum, at 0 K, with the film strained to the substrate. Indices are on the axes of each space group's standard setting. Each crystal was relaxed beforehand in r²SCAN+rVV10 in VASP. The learned potential PET-MAD ranked its faces and endings, and with D3 chose the arrangement, and but for magnetic metals and some other magnets set the film's thinning and inner displacements and each slab's far face, which DFT holds as they are. r²SCAN+rVV10 in our DFT code (PAW, 480 eV, dipole correction) relaxed up to 6 Å on each side of the interface, and the same atoms of each slab alone, for up to three pairs of endings. The values are those of the pair with the highest work of separation less the cost of its two cuts, which is the potential's less what the bare slabs gain in DFT. That pair's bare film is then compared, by its shape, with a table, made once beforehand, of the substrates that this library's calculations relaxed for the same cut of its face. Here the most like of them lies clearly above the lowest in a cell that tiles this one, of those with no more paired anions. So the film is also started from that lowest slab, strained to fit, and relaxed and run in the same way as the search's. It ends 0.34 J/m² lower, so the work of separation, the film's bare levels and the dipole are that film's. The field that carries the film's band edges to the interface in the joined cell is still fitted with the search's own film. Band edges are those of the unstrained bulk crystals in HSE06, plus any spin–orbit shift, lined up by the atoms' potentials in each slab's middle, and followed to the interface along any field there.", "check_against_measurements": {"summary": "The valence offsets were compared with published measurements on 103 pairs, whatever face was measured, and the conduction offsets on 40, many of them derived from measured gaps. They were 0.91 and 0.93 eV off (root mean square). Half of the valence offsets were within 0.38 eV, but 19 missed by over 1 eV, and the worst by 3.9 eV. Sorted afterwards, those with a face that is said to be made neutral by a partly filled plane, or with a warning of a field, did no better than predicting no change, and those with a gap of over 6 eV were about 1.2 eV off. The work and the dipole are unchecked. About a fifth of the library was added after this comparison: most of its magnets, ordered alloys and semimetals, every crystal of over 24 atoms, and those with Pr, Nd or a noble gas.", "properties": {"valence offset": {"bar": "missed, with a mean error in a change of 0.92 eV, against a bar of 0.35 and 1.76 for predicting no change", "least_change_taken_as_resolved": "0.95 eV"}, "conduction offset": {"bar": "missed, with a mean error in a change of 0.70 eV, against a bar of 0.35 and 1.42 for predicting no change", "least_change_taken_as_resolved": "0.95 eV"}}}, "warnings": ["Only those faces of Sc₂O₃ that have small cells were tried, so it may have one of lower energy.", "Nothing tests how far the two crystals would react in time, or whether this interface could be grown. Other faces, endings or oxygen contents can give very different values."], "caution": "Some of these results are doubtful; see the notes after them.", "substrate": {"formula": "Sc2O3", "space_group": "Ia-3", "lattice_lengths_A": [9.841, 9.841, 9.841], "face": "(100)", "cells_in_the_ending": 1, "outer_planes_before_relaxing": "O, Sc₂ at 1.2 Å, Sc₂ at 1.5 Å, O₇ at 2.3 Å (the cut goes through a plane of O₈, and leaves it partly filled, with O)", "on_the_relaxed_bare_face": "each element's outermost atom lies at a depth of 0.0 Å for O and 1.2 Å for Sc", "hse06_gap_eV": 5.69, "r2scan_rvv10_gap_without_spin_orbit_coupling_eV": 4.42, "spin_orbit_coupling_included": false, "bare_ionisation_energy_eV": 6.22, "bare_electron_affinity_eV": 0.53}, "film": {"formula": "SiO2", "space_group": "P3_221", "lattice_lengths_A": [4.874, 4.874, 5.383], "face": "(01-11)", "cells_in_the_ending": 1, "outer_planes_before_relaxing": "O, SiO at 0.9 Å, SiO₂ at 1.3 Å, SiO at 1.7 Å", "on_the_relaxed_bare_face": "each element's outermost atom lies at a depth of 0.0 Å for O and 0.9 Å for Si", "note": "The lattice lengths are the unstrained crystal's, and the bare levels the strained film's.", "hse06_gap_eV": 7.86, "r2scan_rvv10_gap_without_spin_orbit_coupling_eV": 6.59, "spin_orbit_coupling_included": false, "bare_ionisation_energy_eV": 9.23, "bare_electron_affinity_eV": 1.37}, "fit": "3 cells of SiO₂(01-11) on 1 of Sc₂O₃(100), with [1-101] along [001], in 96.9 Å² and 322 atoms; the film is strained by +1.7% and −4.8% in the plane and +1.0% along its normal", "values": {"valence_offset_eV": -1.77, "conduction_offset_eV": 0.41, "work_of_separation_J_per_m2": 1.82, "shortest_distance_across_A": 1.59, "interface_dipole_eV": 1.24, "alignment": "straddling (type I), with the lower conduction edge in Sc₂O₃ and the higher valence edge in Sc₂O₃"}, "standard_errors": {"valence_offset_eV": 0.36, "conduction_offset_eV": 0.36, "work_of_separation_J_per_m2": 0.08, "shortest_distance_across_A": 0.01, "interface_dipole_eV": 1.2}, "definitions": {"valence_offset_eV": "The film's valence edge less the substrate's.", "conduction_offset_eV": "The film's conduction edge less the substrate's.", "work_of_separation_J_per_m2": "The energy to part the interface into two relaxed slabs, with the film still strained.", "shortest_distance_across_A": "The shortest distance between an atom of the substrate and one of the film.", "interface_dipole_eV": "How far joining raises the film's levels against the substrate's, from where a common vacuum level puts them.", "standard_errors": "Rough allowances for tied endings or joined cells, a field in a slab, charge in r²SCAN's bands or a semimetal's gap on the k-mesh. They aren't statistical, and leave out the method's own error."}, "search": ["the learned potential PET-MAD, with D3's dispersion, relaxed 96 placings of 2 pairs of endings, and has a work of separation of 2.58 J/m² for this one, against its own bare slabs", "Sc₂O₃ ends, before relaxing and in one cell of its face, in O, Sc₂ at 1.2 Å, Sc₂ at 1.5 Å, O₇ at 2.3 Å (the cut goes through a plane of O₈, and leaves it partly filled, with O)", "SiO₂ ends, before relaxing and in one cell of its face, in O, SiO at 0.9 Å, SiO₂ at 1.3 Å, SiO at 1.7 Å", "SiO₂ is chiral, and the search may have laid it in either hand"], "other_endings": ["with Sc₂O₃ ending in O₂, Sc₂ at 1.2 Å, Sc₂ at 1.5 Å, O₆ at 2.3 Å (the cut goes through a plane of O₈, and leaves it partly filled, with O₂), the search's own cells rank 0.05 J/m² behind in the same DFT, and that pair was taken no further", "another pair of endings ties with the first, in this ranking or in the potential's alone, so its values could have come first"], "bonding": "shortest distance across 1.59 Å (Si–O, the film's atom first); contacts within 1.17 times their covalent radii and 0.7 Å of both atoms' shortest: Si–O 2.1 per nm² at 1.59–1.62 Å, O–Sc 5.2 per nm² at 1.98–2.72 Å", "structure": {"cell_A": [[9.841, 0.0, 0.0], [0.0, 9.841, 0.0], [0.0, 0.0, 56.0]], "symbols": "O Sc Sc Sc Sc O O O O O O O O O O O Sc Sc Sc Sc Sc Sc Sc Sc O O O O O O O O O O O O Sc Sc Sc Sc Sc Sc Sc Sc O O O O O O O O O O O O Sc Sc Sc Sc Sc Sc Sc Sc O O O O O O O O O O O O Sc Sc Sc Sc Sc Sc Sc Sc O O O O O O O O O O O O Sc Sc Sc Sc Sc Sc Sc Sc O O O O O O O O O O O O Sc Sc Sc Sc Sc Sc Sc Sc O O O O O O O O O O O O Sc Sc Sc Sc Sc Sc Sc Sc O O O O O O O O O O O Sc Sc Sc Sc O O Si O O Si O O Si O O Si O O Si O O Si O O Si O O Si O O Si O O Si O O Si O O Si O O Si O O Si O O Si O O Si O O Si O O Si O O Si O O Si O O Si O O Si O O Si O O Si O O Si O O Si O O Si O O Si O O Si O O Si O O Si O O Si O O Si O O Si O O Si O O Si O O Si O O Si O O Si O O Si O O Si O O Si O O Si O O Si O O Si O O Si O O Si O O Si O O Si O O Si O O Si O O Si O O Si O O Si O", "substrate_atoms": 160, "positions_from_the_learned_potential_A": [[8.39, 6.14, 7.57], [4.57, 7.18, 8.76], [9.37, 7.32, 8.73], [2.41, 0.12, 9.09], [7.64, 4.93, 8.94], [1.34, 8.16, 9.28], [8.88, 3.5, 9.63], [6.15, 6.56, 9.55], [3.66, 1.53, 9.57], [3.5, 5.94, 9.67], [8.45, 8.69, 9.73], [6.58, 0.97, 9.76], [6.22, 3.91, 10.03], [1.18, 1.06, 10.18], [8.75, 6.11, 10.22], [3.91, 8.7, 9.78], [7.35, 7.49, 11.03], [7.42, 2.4, 10.74], [2.57, 2.32, 11.07], [2.43, 7.29, 10.96], [5.1, 0.45, 10.78], [9.69, 4.53, 11.13], [9.76, 9.53, 11.02], [5.03, 5.15, 10.97], [8.8, 1.18, 11.94], [3.89, 3.72, 11.91], [5.93, 8.7, 11.91], [1.1, 6.07, 11.88], [3.43, 1.04, 12.28], [1.53, 8.73, 12.19], [6.45, 6.02, 12.26], [8.31, 3.84, 12.32], [3.75, 6.43, 12.33], [6.11, 1.56, 12.34], [8.65, 8.36, 12.42], [1.2, 3.4, 12.24], [2.49, 4.91, 13.06], [7.33, 0.06, 13.07], [9.48, 2.44, 13.43], [0.35, 7.39, 13.42], [5.26, 7.39, 13.41], [4.62, 2.43, 13.42], [7.37, 4.92, 13.78], [2.47, 9.83, 13.76], [6.09, 3.4, 14.48], [3.75, 8.32, 14.48], [1.17, 1.52, 14.48], [8.67, 6.44, 14.48], [6.44, 8.78, 14.58], [8.32, 1.07, 14.58], [3.4, 3.85, 14.58], [1.52, 5.99, 14.58], [1.07, 8.67, 14.93], [5.99, 6.09, 14.93], [3.85, 1.17, 14.93], [8.78, 3.75, 14.93], [2.46, 2.46, 15.87], [2.46, 7.38, 15.87], [7.38, 7.38, 15.87], [7.38, 2.46, 15.87], [0.0, 5.27, 15.87], [4.92, 9.49, 15.87], [4.92, 4.57, 15.87], [0.0, 0.35, 15.87], [3.85, 6.09, 16.81], [8.78, 8.67, 16.81], [1.07, 3.75, 16.81], [5.99, 1.17, 16.81], [8.32, 5.99, 17.16], [6.44, 3.85, 17.16], [1.52, 1.07, 17.16], [3.4, 8.78, 17.16], [8.67, 1.52, 17.27], [1.17, 6.44, 17.27], [3.75, 3.4, 17.27], [6.09, 8.32, 17.27], [7.38, 0.0, 17.98], [2.46, 4.92, 17.98], [4.57, 7.38, 18.33], [5.27, 2.46, 18.33], [0.35, 2.46, 18.33], [9.49, 7.38, 18.33], [2.46, 0.0, 18.68], [7.38, 4.92, 18.68], [1.17, 8.32, 19.4], [8.67, 3.4, 19.4], [6.09, 6.44, 19.4], [3.75, 1.52, 19.4], [1.52, 3.85, 19.5], [3.4, 5.99, 19.5], [8.32, 8.78, 19.5], [6.44, 1.07, 19.5], [5.99, 3.75, 19.85], [1.07, 1.17, 19.85], [8.78, 6.09, 19.85], [3.85, 8.67, 19.85], [7.38, 7.38, 20.79], [7.38, 2.46, 20.79], [2.46, 2.46, 20.79], [2.46, 7.38, 20.79], [4.92, 0.35, 20.79], [0.0, 4.57, 20.79], [0.0, 9.49, 20.79], [4.92, 5.27, 20.79], [8.78, 1.17, 21.73], [3.85, 3.75, 21.73], [5.99, 8.67, 21.73], [1.07, 6.09, 21.73], [3.4, 1.07, 22.08], [1.52, 8.78, 22.08], [6.44, 5.99, 22.08], [8.32, 3.85, 22.08], [3.75, 6.44, 22.19], [6.09, 1.52, 22.19], [8.67, 8.32, 22.19], [1.17, 3.4, 22.19], [2.47, 4.9, 22.88], [7.37, 0.02, 22.9], [9.48, 2.45, 23.25], [0.37, 7.39, 23.27], [5.22, 7.4, 23.28], [4.57, 2.43, 23.24], [7.39, 4.93, 23.6], [2.51, 9.76, 23.61], [6.1, 3.42, 24.26], [3.75, 8.29, 24.54], [1.18, 1.43, 24.16], [8.69, 6.42, 24.44], [6.36, 8.84, 24.41], [8.27, 1.11, 24.4], [3.4, 3.8, 24.33], [1.56, 6.01, 24.37], [1.09, 8.64, 24.75], [5.99, 6.12, 24.71], [3.93, 1.09, 24.76], [8.75, 3.76, 24.79], [2.48, 2.33, 25.57], [2.4, 7.37, 25.95], [7.3, 7.53, 25.59], [7.33, 2.54, 25.71], [0.19, 5.26, 25.6], [4.82, 9.42, 25.97], [4.88, 4.61, 25.61], [0.01, 0.31, 25.61], [3.68, 5.93, 26.47], [8.68, 8.74, 26.44], [1.2, 3.7, 26.4], [5.92, 1.21, 26.95], [6.37, 3.93, 26.94], [1.46, 1.07, 26.81], [3.44, 8.58, 27.57], [8.61, 1.61, 27.07], [1.1, 6.31, 27.03], [3.75, 3.21, 26.92], [6.16, 8.33, 27.03], [7.41, 9.78, 27.54], [2.49, 4.82, 27.64], [5.22, 2.91, 28.1], [0.41, 2.37, 27.87], [0.92, 4.19, 28.89], [8.63, 9.53, 48.43], [5.31, 3.25, 47.0], [8.64, 2.33, 47.55], [5.59, 1.73, 47.34], [8.89, 0.7, 47.32], [6.65, 4.03, 46.81], [7.24, 7.23, 46.77], [8.24, 3.61, 46.73], [8.14, 0.44, 45.86], [8.54, 3.51, 45.15], [8.46, 0.26, 44.31], [5.31, 2.67, 44.21], [8.84, 8.56, 43.95], [5.64, 1.1, 43.85], [9.77, 1.06, 43.81], [7.2, 0.86, 43.49], [8.01, 7.28, 43.43], [8.06, 3.87, 42.59], [8.15, 7.06, 41.84], [8.25, 3.74, 40.99], [8.36, 9.45, 40.81], [8.6, 2.21, 40.61], [8.64, 7.88, 40.54], [6.25, 1.28, 40.47], [6.93, 4.32, 40.28], [7.78, 0.93, 40.09], [7.83, 7.39, 39.24], [7.92, 0.74, 38.49], [8.02, 7.25, 37.64], [8.13, 3.12, 37.45], [5.09, 2.44, 37.26], [8.41, 1.55, 37.19], [9.29, 8.07, 37.11], [6.7, 7.83, 36.92], [7.54, 4.44, 36.73], [7.59, 1.06, 35.89], [7.69, 4.25, 35.13], [7.86, 0.86, 34.32], [7.93, 6.51, 33.79], [8.15, 9.13, 34.02], [4.92, 1.62, 33.73], [9.22, 1.64, 33.96], [6.53, 1.46, 33.61], [7.33, 7.92, 33.35], [7.39, 4.28, 32.47], [7.41, 8.06, 31.71], [7.57, 4.44, 30.87], [8.15, 0.73, 31.67], [7.82, 2.96, 30.15], [8.27, 9.12, 30.86], [5.67, 1.82, 30.47], [9.55, 8.39, 30.28], [7.28, 1.5, 30.53], [7.48, 0.09, 29.59], [5.35, 6.25, 48.43], [2.03, 9.81, 47.0], [5.36, 8.89, 47.55], [2.31, 8.29, 47.34], [5.61, 7.26, 47.32], [3.37, 0.75, 46.81], [3.96, 3.95, 46.77], [4.96, 0.33, 46.73], [4.86, 7.0, 45.86], [5.26, 0.23, 45.15], [5.18, 6.82, 44.31], [2.03, 9.23, 44.21], [5.56, 5.28, 43.95], [2.36, 7.66, 43.85], [6.49, 7.62, 43.81], [3.92, 7.42, 43.49], [4.73, 4.0, 43.43], [4.78, 0.59, 42.59], [4.87, 3.78, 41.84], [4.97, 0.46, 40.99], [5.08, 6.17, 40.81], [5.32, 8.77, 40.61], [5.36, 4.6, 40.54], [2.97, 7.84, 40.47], [3.65, 1.04, 40.28], [4.5, 7.49, 40.09], [4.55, 4.11, 39.24], [4.64, 7.3, 38.49], [4.74, 3.97, 37.64], [4.84, 9.68, 37.45], [1.81, 9.0, 37.26], [5.13, 8.11, 37.19], [6.01, 4.79, 37.11], [3.42, 4.55, 36.92], [4.26, 1.16, 36.73], [4.31, 7.62, 35.89], [4.41, 0.97, 35.13], [4.55, 7.32, 34.33], [4.53, 3.18, 33.53], [4.9, 5.76, 34.08], [1.73, 8.3, 33.85], [5.8, 8.15, 33.76], [3.25, 7.86, 33.56], [4.03, 4.69, 33.21], [4.3, 0.77, 32.47], [4.17, 5.11, 31.66], [4.3, 0.95, 30.86], [4.33, 6.93, 29.63], [4.53, 9.51, 29.9], [4.69, 5.44, 30.16], [2.25, 8.5, 30.02], [6.32, 5.19, 30.19], [3.64, 8.34, 29.16], [4.07, 4.4, 29.13], [2.07, 2.97, 48.43], [8.59, 6.53, 47.0], [2.08, 5.61, 47.55], [8.87, 5.01, 47.34], [2.33, 3.98, 47.32], [0.09, 7.31, 46.81], [0.68, 0.67, 46.77], [1.68, 6.89, 46.73], [1.58, 3.72, 45.86], [1.98, 6.79, 45.15], [1.9, 3.54, 44.31], [8.59, 5.95, 44.21], [2.28, 2.0, 43.95], [8.92, 4.38, 43.85], [3.21, 4.34, 43.81], [0.64, 4.14, 43.49], [1.45, 0.72, 43.43], [1.5, 7.15, 42.59], [1.59, 0.5, 41.84], [1.69, 7.02, 40.99], [1.8, 2.89, 40.81], [2.04, 5.49, 40.61], [2.08, 1.32, 40.54], [9.53, 4.56, 40.47], [0.37, 7.6, 40.28], [1.22, 4.21, 40.09], [1.26, 0.83, 39.24], [1.36, 4.02, 38.49], [1.46, 0.69, 37.64], [1.56, 6.4, 37.45], [8.37, 5.72, 37.26], [1.85, 4.83, 37.19], [2.73, 1.51, 37.11], [0.14, 1.27, 36.92], [0.98, 7.72, 36.73], [1.03, 4.34, 35.89], [1.13, 7.53, 35.13], [1.27, 4.15, 34.3], [1.54, 9.84, 34.31], [1.72, 2.61, 34.11], [8.19, 4.91, 33.76], [2.51, 4.97, 33.69], [9.76, 4.63, 33.56], [0.92, 1.31, 33.63], [0.97, 8.0, 32.45], [1.18, 1.05, 32.06], [1.11, 7.75, 30.85], [1.19, 3.55, 31.31], [1.41, 6.18, 30.61], [1.46, 2.01, 30.8], [8.95, 5.2, 30.58], [3.05, 1.84, 30.39], [0.66, 4.76, 30.36], [0.5, 1.53, 29.63]], "relaxed_positions_A": [[8.39, 6.14, 7.57], [4.57, 7.18, 8.76], [9.37, 7.32, 8.73], [2.41, 0.12, 9.09], [7.64, 4.93, 8.94], [1.34, 8.16, 9.28], [8.88, 3.5, 9.63], [6.15, 6.56, 9.55], [3.66, 1.53, 9.57], [3.5, 5.94, 9.67], [8.45, 8.69, 9.73], [6.58, 0.97, 9.76], [6.22, 3.91, 10.03], [1.18, 1.06, 10.18], [8.75, 6.11, 10.22], [3.91, 8.7, 9.78], [7.35, 7.49, 11.03], [7.42, 2.4, 10.74], [2.57, 2.32, 11.07], [2.43, 7.29, 10.96], [5.1, 0.45, 10.78], [9.69, 4.53, 11.13], [9.76, 9.53, 11.02], [5.03, 5.15, 10.97], [8.8, 1.18, 11.94], [3.89, 3.72, 11.91], [5.93, 8.7, 11.91], [1.1, 6.07, 11.88], [3.43, 1.04, 12.28], [1.53, 8.73, 12.19], [6.45, 6.02, 12.26], [8.31, 3.84, 12.32], [3.75, 6.43, 12.33], [6.11, 1.56, 12.34], [8.65, 8.36, 12.42], [1.2, 3.4, 12.24], [2.49, 4.91, 13.06], [7.33, 0.06, 13.07], [9.48, 2.44, 13.43], [0.35, 7.39, 13.42], [5.26, 7.39, 13.41], [4.62, 2.43, 13.42], [7.37, 4.92, 13.78], [2.47, 9.83, 13.76], [6.09, 3.4, 14.48], [3.75, 8.32, 14.48], [1.17, 1.52, 14.48], [8.67, 6.44, 14.48], [6.44, 8.78, 14.58], [8.32, 1.07, 14.58], [3.4, 3.85, 14.58], [1.52, 5.99, 14.58], [1.07, 8.67, 14.93], [5.99, 6.09, 14.93], [3.85, 1.17, 14.93], [8.78, 3.75, 14.93], [2.46, 2.46, 15.87], [2.46, 7.38, 15.87], [7.38, 7.38, 15.87], [7.38, 2.46, 15.87], [0.0, 5.27, 15.87], [4.92, 9.49, 15.87], [4.92, 4.57, 15.87], [0.0, 0.35, 15.87], [3.85, 6.09, 16.81], [8.78, 8.67, 16.81], [1.07, 3.75, 16.81], [5.99, 1.17, 16.81], [8.32, 5.99, 17.16], [6.44, 3.85, 17.16], [1.52, 1.07, 17.16], [3.4, 8.78, 17.16], [8.67, 1.52, 17.27], [1.17, 6.44, 17.27], [3.75, 3.4, 17.27], [6.09, 8.32, 17.27], [7.38, 0.0, 17.98], [2.46, 4.92, 17.98], [4.57, 7.38, 18.33], [5.27, 2.46, 18.33], [0.35, 2.46, 18.33], [9.49, 7.38, 18.33], [2.46, 0.0, 18.68], [7.38, 4.92, 18.68], [1.17, 8.32, 19.4], [8.67, 3.4, 19.4], [6.09, 6.44, 19.4], [3.75, 1.52, 19.4], [1.52, 3.85, 19.5], [3.4, 5.99, 19.5], [8.32, 8.78, 19.5], [6.44, 1.07, 19.5], [5.99, 3.75, 19.85], [1.07, 1.17, 19.85], [8.78, 6.09, 19.85], [3.85, 8.67, 19.85], [7.38, 7.38, 20.79], [7.38, 2.46, 20.79], [2.46, 2.46, 20.79], [2.46, 7.38, 20.79], [4.92, 0.35, 20.79], [0.0, 4.57, 20.79], [0.0, 9.49, 20.79], [4.92, 5.27, 20.79], [8.78, 1.17, 21.73], [3.85, 3.75, 21.73], [5.99, 8.67, 21.73], [1.07, 6.09, 21.73], [3.4, 1.07, 22.08], [1.52, 8.78, 22.08], [6.44, 5.99, 22.08], [8.32, 3.85, 22.08], [3.75, 6.44, 22.19], [6.09, 1.52, 22.19], [8.67, 8.32, 22.19], [1.17, 3.4, 22.19], [2.47, 4.91, 22.88], [7.37, 0.02, 22.89], [9.48, 2.45, 23.24], [0.37, 7.39, 23.26], [5.22, 7.4, 23.27], [4.57, 2.44, 23.23], [7.39, 4.94, 23.6], [2.51, 9.77, 23.61], [6.1, 3.42, 24.26], [3.75, 8.29, 24.54], [1.18, 1.43, 24.16], [8.69, 6.43, 24.44], [6.37, 8.84, 24.42], [8.27, 1.11, 24.41], [3.4, 3.8, 24.33], [1.56, 6.01, 24.38], [1.09, 8.64, 24.76], [5.99, 6.12, 24.72], [3.93, 1.09, 24.76], [8.76, 3.76, 24.8], [2.48, 2.34, 25.56], [2.4, 7.37, 25.95], [7.29, 7.52, 25.6], [7.35, 2.53, 25.69], [0.19, 5.27, 25.6], [4.84, 9.42, 25.95], [4.88, 4.61, 25.6], [0.02, 0.31, 25.62], [3.68, 5.92, 26.47], [8.67, 8.74, 26.44], [1.2, 3.71, 26.42], [5.93, 1.2, 26.93], [6.37, 3.92, 26.95], [1.46, 1.07, 26.82], [3.45, 8.58, 27.59], [8.61, 1.61, 27.07], [1.11, 6.31, 27.05], [3.75, 3.21, 26.91], [6.16, 8.32, 27.04], [7.42, 9.77, 27.54], [2.5, 4.82, 27.64], [5.22, 2.88, 28.07], [0.42, 2.37, 27.86], [0.93, 4.2, 28.91], [8.63, 9.53, 48.44], [5.32, 3.25, 47.01], [8.65, 2.33, 47.56], [5.59, 1.73, 47.35], [8.9, 0.7, 47.33], [6.65, 4.03, 46.82], [7.25, 7.23, 46.78], [8.25, 3.61, 46.74], [8.14, 0.44, 45.87], [8.54, 3.51, 45.17], [8.47, 0.26, 44.32], [5.31, 2.67, 44.22], [8.84, 8.56, 43.96], [5.65, 1.1, 43.86], [9.77, 1.06, 43.82], [7.2, 0.86, 43.5], [8.02, 7.28, 43.44], [8.06, 3.87, 42.61], [8.16, 7.06, 41.85], [8.26, 3.74, 41.01], [8.36, 9.45, 40.82], [8.6, 2.21, 40.62], [8.65, 7.88, 40.55], [6.25, 1.28, 40.48], [6.94, 4.32, 40.29], [7.78, 0.93, 40.1], [7.83, 7.39, 39.25], [7.92, 0.74, 38.5], [8.02, 7.25, 37.65], [8.13, 3.12, 37.46], [5.09, 2.44, 37.27], [8.41, 1.55, 37.2], [9.3, 8.07, 37.12], [6.7, 7.83, 36.93], [7.55, 4.44, 36.74], [7.6, 1.06, 35.9], [7.69, 4.25, 35.15], [7.86, 0.86, 34.33], [7.94, 6.51, 33.8], [8.17, 9.13, 34.03], [4.92, 1.62, 33.74], [9.22, 1.65, 33.97], [6.53, 1.46, 33.62], [7.34, 7.93, 33.35], [7.39, 4.27, 32.49], [7.42, 8.07, 31.72], [7.58, 4.45, 30.88], [8.17, 0.74, 31.69], [7.81, 2.97, 30.16], [8.28, 9.13, 30.87], [5.68, 1.82, 30.53], [9.56, 8.39, 30.29], [7.29, 1.51, 30.56], [7.49, 0.1, 29.61], [5.35, 6.25, 48.44], [2.04, 9.81, 47.01], [5.37, 8.89, 47.56], [2.31, 8.29, 47.35], [5.62, 7.26, 47.33], [3.37, 0.75, 46.82], [3.97, 3.95, 46.78], [4.96, 0.33, 46.74], [4.86, 7.0, 45.87], [5.26, 0.23, 45.17], [5.19, 6.82, 44.32], [2.03, 9.23, 44.22], [5.56, 5.28, 43.96], [2.37, 7.66, 43.86], [6.49, 7.62, 43.82], [3.92, 7.42, 43.5], [4.74, 4.0, 43.44], [4.78, 0.59, 42.61], [4.88, 3.78, 41.85], [4.97, 0.46, 41.01], [5.08, 6.17, 40.82], [5.32, 8.77, 40.62], [5.36, 4.6, 40.55], [2.97, 7.84, 40.48], [3.65, 1.04, 40.29], [4.5, 7.49, 40.1], [4.55, 4.11, 39.25], [4.64, 7.3, 38.5], [4.74, 3.97, 37.65], [4.85, 9.68, 37.46], [1.81, 9.0, 37.27], [5.13, 8.11, 37.2], [6.02, 4.79, 37.12], [3.42, 4.55, 36.93], [4.27, 1.16, 36.74], [4.32, 7.62, 35.9], [4.41, 0.97, 35.15], [4.56, 7.33, 34.34], [4.54, 3.19, 33.55], [4.91, 5.77, 34.09], [1.73, 8.3, 33.87], [5.81, 8.16, 33.78], [3.25, 7.87, 33.57], [4.04, 4.7, 33.22], [4.29, 0.76, 32.49], [4.18, 5.1, 31.67], [4.3, 0.94, 30.88], [4.33, 6.93, 29.65], [4.55, 9.51, 29.92], [4.7, 5.44, 30.16], [2.27, 8.51, 30.05], [6.34, 5.21, 30.22], [3.65, 8.34, 29.17], [4.09, 4.38, 29.13], [2.07, 2.97, 48.44], [8.6, 6.53, 47.01], [2.09, 5.61, 47.56], [8.87, 5.01, 47.35], [2.34, 3.98, 47.33], [0.09, 7.31, 46.82], [0.69, 0.67, 46.78], [1.68, 6.9, 46.74], [1.58, 3.72, 45.87], [1.98, 6.79, 45.17], [1.91, 3.54, 44.32], [8.59, 5.95, 44.22], [2.28, 2.0, 43.96], [8.93, 4.38, 43.86], [3.21, 4.34, 43.82], [0.64, 4.14, 43.5], [1.46, 0.72, 43.44], [1.5, 7.15, 42.61], [1.6, 0.5, 41.85], [1.69, 7.02, 41.01], [1.8, 2.89, 40.82], [2.04, 5.49, 40.62], [2.08, 1.32, 40.55], [9.53, 4.56, 40.48], [0.37, 7.6, 40.29], [1.22, 4.21, 40.1], [1.27, 0.83, 39.25], [1.36, 4.02, 38.5], [1.46, 0.69, 37.65], [1.57, 6.4, 37.46], [8.37, 5.72, 37.27], [1.85, 4.83, 37.2], [2.74, 1.51, 37.12], [0.14, 1.27, 36.93], [0.99, 7.72, 36.74], [1.03, 4.34, 35.9], [1.13, 7.53, 35.15], [1.28, 4.15, 34.31], [1.54, 9.84, 34.34], [1.72, 2.61, 34.13], [8.19, 4.91, 33.76], [2.52, 4.97, 33.71], [9.77, 4.64, 33.58], [0.93, 1.31, 33.64], [0.96, 8.01, 32.47], [1.19, 1.04, 32.08], [1.12, 7.75, 30.87], [1.19, 3.55, 31.34], [1.42, 6.18, 30.63], [1.45, 2.0, 30.81], [8.96, 5.21, 30.61], [3.05, 1.84, 30.41], [0.67, 4.76, 30.38], [0.49, 1.54, 29.65]], "largest_force_eV_per_A": 0.063}, "notes_on_the_results": {"warnings": ["Sc₂O₃'s bare levels, and so the dipole, are those of its partly filled plane, and may be far from a real surface's. So may the line-up, where the crystals hardly bond.", "Alone, the slab of SiO₂ has states deep in its gap, as a face that isn't fully reconstructed does. Its bare levels, the dipole and the work may therefore be far from a real surface's, and so may the line-up where the crystals hardly bond.", "The joined cell has rearranged, moving an atom of O in SiO₂ by 1.9 Å, and another search could end elsewhere.", "Alone, the slab of SiO₂ has rearranged, moving an atom of O by 1.9 Å. Its bare levels are that slab's, and the work is measured against it.", "The joined cell is the search's own, and wasn't started again from the lower bare film, so it may not be the lowest. A lower one would have a higher work, and could have another line-up and dipole.", "The comparison with measurements had each search's own bare slabs and joined cell, so it doesn't test a work that is found this way."]}, "run_times": ["structure search with the learned potential PET-MAD and D3 (322 atoms): 2,910 s on 16 vCPUs (AMD EPYC).", "r²SCAN+rVV10 potentials and edges of a bulk crystal in our DFT code, 2 runs (9 to 40 atoms): 8 to 10 s each on 16 vCPUs (AMD EPYC, Intel Xeon).", "HSE06 band edges of a bulk crystal in our DFT code (40 atoms): 41 s on 60 vCPUs (AMD EPYC).", "HSE06 band edges of a bulk crystal in our DFT code (9 atoms): 16 s on 16 vCPUs (AMD EPYC).", "r²SCAN+rVV10 relaxation of a slab in our DFT code, 5 runs (160 to 322 atoms): 117 to 1,921 s each on 16 vCPUs (AMD EPYC).", "r²SCAN+rVV10 single point of a slab in our DFT code, 5 runs (160 to 322 atoms): 41 to 284 s each on 16 vCPUs (AMD EPYC, Intel Xeon).", "r²SCAN+rVV10 relaxation of the film that starts from the table's slab in our DFT code (162 atoms): 127 s on 16 vCPUs (Intel Xeon).", "r²SCAN+rVV10 single point of the film that starts from the table's slab in our DFT code (162 atoms): 68 s on 16 vCPUs (Intel Xeon).", "HSE06 band edges of Sc₂O₃, at listed points and over the zone, in our DFT code (40 atoms): 25 s on 16 vCPUs (AMD EPYC).", "HSE06 band edges of SiO₂, at listed points and over the zone, in our DFT code (9 atoms): 8 s on 16 vCPUs (AMD EPYC)."]}